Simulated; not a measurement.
{"formula": "RaSrMgP2", "space_group": "Cmc2_1", "property": "Bader charges", "method": {"name": "r²SCAN+rVV10, with Bader's analysis of the density", "program": "our DFT code", "known_error": "In our tests on over 100 crystals, our DFT code's and VASP's mean charges of an element differed by 0.01 e in the median, and by about 0.3 e at most, in perchlorates, where our DFT code's match a calculation with all the electrons."}, "notes": ["A Bader charge is not an oxidation state: in a salt it's usually smaller, and in an alloy it also counts how the atoms share the space.", "Our own script averages the atoms' charges, and gives any maximum of the density on a bond between two like atoms of a non-metal or metalloid to those atoms.", "The values leave out spin–orbit coupling.", "The remaining notes are on the crystal's structure and ground state.", "Nearly all the compounds of Ra from which the hull is built are copies of like elements' compounds, so a missing competing phase is likelier than usual.", "The gap in r²SCAN+rVV10 is typically 20 to 30% too narrow, by our tests."], "structure": {"cell": {"a": 4.465, "b": 17.548, "c": 7.454}, "sites": [["Ra", "4a", 0, 0.2022, 0], ["Sr", "4a", 0, 0.0314, 0.3086], ["Mg", "4a", 0, 0.4101, 0.1555], ["P", "4a", 0, 0.1589, 0.5748], ["P", "4a", 0, 0.4466, 0.5122]], "relaxed_in": "r²SCAN+rVV10", "starting_structure": "a guess, made by putting other elements into another crystal's structure, with its cell estimated from like compounds, by learned potentials and a fit to DFT's volumes"}, "values": {"mean_charges_e": {"Ra": 1.36, "Sr": 1.38, "Mg": 1.56, "P": -2.15}, "mean_basin_volumes_Å3": {"Ra": 34.5, "Sr": 19.5, "Mg": 7.2, "P": 42.4}}, "ground_state": {"method": "r²SCAN+rVV10", "program": "our DFT code", "energy_above_hull_meV_per_atom": 0, "magnetic_order": "none"}, "run_times": {"this_property": ["Our DFT code, r²SCAN+rVV10 single point with Bader charges (10 atoms, 160 k-points): 59 s on 4 vCPUs (Intel Xeon)."]}}